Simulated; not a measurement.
{"formula": "NbMn4Pt15", "space_group": "P4/mmm", "property": "magnetic ground state among collinear orders", "method": {"name": "r²SCAN", "program": "dft", "known_error": "On metals of V to Ni other than oxides and halides in our tests, it told rightly whether a magnet has a net moment or is an antiferromagnet in 82 of 96, made strong magnets' net moments 14% too large on average, and gave moments to 13 of 22 that have no magnetic order. Its competing phases and elements may have used any of our builds. Put on one zero, their energies agreed within 0.13 meV per atom in nine of ten, but about one magnetic run in fifty ended in another state."}, "notes": ["The moments are spins alone, and a site's is that within a sphere whose radius is about 0.4 of its atom's shortest bond.", "A label such as Mn1 counts that element's sites, in the structure's order.", "The values with spin–orbit coupling rest on a further run, with no atom moved and the spins started along c. All the others leave it out.", "The polarisation is averaged over about 0.1 eV.", "Moments that are too large can reverse the polarisation's sign, as they do in iron.", "In our tests r²SCAN made most magnetic metals' net moments too large, a few by over half. A weak moment can be several times too large, and even a large one may not be real."], "caution": "Some of these results are doubtful; see the notes after them.", "structure": {"cell": {"a": 3.927, "c": 19.59}, "sites": [["Nb", "1a", 0, 0, 0], ["Mn", "2g", 0, 0, 0.2042], ["Mn", "2g", 0, 0, 0.4009], ["Pt", "1c", 0.5, 0.5, 0], ["Pt", "2e", 0, 0.5, 0.5], ["Pt", "2h", 0.5, 0.5, 0.2009], ["Pt", "2h", 0.5, 0.5, 0.4007], ["Pt", "4i", 0, 0.5, 0.0998], ["Pt", "4i", 0, 0.5, 0.3014]], "relaxed_in": "r²SCAN", "starting_structure": "a guess, made by putting other elements into another crystal's structure, and relaxing or resizing it with learned potentials"}, "values": {"magnetic_order": "ferromagnetic", "kind_of_order_is_decided_in_this_method": false, "net_moment_μB_per_formula_unit": 18.93, "magnetisation_T": 0.73, "site_moments_μB": {"Mn1": 4.14, "Mn2": 4.06, "Pt1": 0.06, "Pt2": 0.23, "Pt3": 0.17, "Pt4": 0.24, "Pt5": 0.1, "Pt6": 0.22}, "spin_polarisation_at_fermi_level_percent": 18, "with_spin_orbit": {"sizes_of_spin_moments_μB": {"Mn": 4.09, "Pt": {"from": 0.05, "to": 0.2}}, "net_spin_moment_μB_per_formula_unit": 18.61}, "without_it_on_the_same_k_points": {"sizes_of_spin_moments_μB": {"Mn": 4.11, "Pt": {"from": 0.05, "to": 0.22}}, "net_spin_moment_μB_per_formula_unit": 18.8}, "list_of_orders": [{"order": "spins opposed in none of the Mn1–Mn2 pairs at 3.85 Å, none of the Mn2–Mn2 pairs at 3.88 Å and all of the Mn1–Mn1 pairs at 8.00 Å", "energy_meV_per_magnetic_atom": -1.4}, {"order": "parallel spins", "energy_meV_per_magnetic_atom": 0}, {"order": "spins opposed in half of the Mn1–Mn2 pairs at 3.85 Å, none of the Mn2–Mn2 pairs at 3.88 Å and all of the Mn1–Mn1 pairs at 8.00 Å", "energy_meV_per_magnetic_atom": 12.8}, {"order": "spins opposed in all of the Mn1–Mn2 pairs at 3.85 Å, none of the Mn2–Mn2 pairs at 3.88 Å and none of the Mn1–Mn1 pairs at 8.00 Å", "energy_meV_per_magnetic_atom": 27}]}, "ground_state": {"method": "r²SCAN", "program": "dft", "energy_above_hull_meV_per_atom": 3}, "notes_on_the_results": {"notes": ["By their coarse meshes of k-points, the list's energies can be several meV off.", "The magnetic order is undecided, since the lowest states are too close to rank with confidence. One of them has opposed spins and no net moment, and the values are for another.", "This is the lowest state found from 27 collinear starts. The list's distances and energies, per Mn, are from rougher runs with fewer k-points, on the structure relaxed from parallel spins. With the full k-points, and relaxed only where that promised a gain, the best other state lies 1.3 meV per Mn higher. The list leaves out further states, from +27 up."]}}